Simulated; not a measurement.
{"formula": "FrSO3F", "space_group": "P2_1/c", "property": "orbital make-up of the electronic states", "method": {"name": "r²SCAN, with Löwdin's projections of the states", "program": "our DFT code", "known_error": "In our tests on 61 crystals, our DFT code and VASP agreed within 0.05 eV on a centre and 1 point on a share nine times in ten, but another choice of orbitals often changes a share by 10 to 60% of itself, and typically moves a centre by 0.1 eV, or by 0.3 for an early metal's d and 0.7 for a metal's p."}, "notes": ["Our DFT code projects the states on free atoms' orbitals, made orthogonal by Löwdin's method, and our own script averages over energy, so counts and shares are approximate.", "A shell's centre is the mean energy of the middle 80% of its filled states, over all its element's atoms, and its marks are the means around their 10% and 90% points. Its count includes its share of the bonds, so a formally empty shell has one too.", "What a shell has below the lowest energy that is counted, as in the 2s bands of N, O and F, is left out, so its count can be short.", "Energies are from the valence-band top, and states are counted down to −12 eV. A shell may have gaps between its marks, so its centre is a mean and needn't be a level. Weight in a distant band can pull a mark far out, and the centre too.", "The shares of the highest filled and the lowest empty state are means over any states that are degenerate with them. Those within 0.3 eV can differ, since a flatter band nearby can outweigh that state.", "The values leave out spin–orbit coupling.", "The remaining notes are on the crystal's structure and ground state.", "Nearly all the compounds of Fr from which the hull is built are copies of like elements' compounds, so a missing competing phase is likelier than usual.", "The gap in r²SCAN is typically 20 to 30% too narrow, by our tests."], "caution": "Some of these results are doubtful; see the notes after them.", "values": {"filled_shells": {"S 3p": {"electrons_per_atom": 1.3, "centre_eV": -5.79, "lower_mark_eV": -8.5, "upper_mark_eV": -2.6}, "O 2p": {"electrons_per_atom": 4.9, "centre_eV": -2.45, "lower_mark_eV": -6.1, "upper_mark_eV": -0.3}, "F 2p": {"electrons_per_atom": 5.5, "centre_eV": -4.64, "lower_mark_eV": -8.5, "upper_mark_eV": -2.2}}, "shares_within_0.3_eV_of_the_valence_band_top_percent": {"O 2p": 99, "the rest": 1}, "shares_within_0.3_eV_of_the_conduction_band_bottom_percent": {"O 2p": 5, "F 2p": 2, "the rest": 93}, "shares_of_the_highest_filled_state_percent": {"O 2p": 99, "the rest": 1}, "shares_of_the_lowest_empty_state_percent": {"O 2p": 4, "F 2p": 2, "the rest": 94}}, "structure": {"cell": {"a": 8.078, "b": 8.047, "c": 8.309, "beta": 118.28}, "sites": [["Fr", "4e", 0.2367, 0.1111, 0.2419], ["S", "4e", 0.2379, 0.5938, 0.2327], ["O", "4e", 0.0982, 0.7134, 0.1192], ["O", "4e", 0.1888, 0.0053, 0.8487], ["O", "4e", 0.3306, 0.504, 0.1474], ["F", "4e", 0.4056, 0.7113, 0.3777]], "relaxed_in": "r²SCAN", "starting_structure": "a guess, made by putting other elements into another crystal's structure, with its cell estimated from like compounds, by learned potentials and a fit to DFT's volumes"}, "ground_state": {"method": "r²SCAN", "program": "our DFT code", "energy_above_hull_meV_per_atom": 0, "magnetic_order": "none"}, "notes_on_the_results": {"notes": ["The rest of the states lies in shells that aren't named, such as most elements' outer s, or in no orbital, as between the atoms. At the conduction-band bottom it is so large that the named shells are a poor description. Most metals' empty p shells aren't projected on, so their neighbours' counts and shares take in part of that weight."]}, "run_times": {"this_property": ["Our DFT code, r²SCAN single point with density of states (24 atoms, 48 k-points, 448-point k-mesh for the density of states): 2.4 min on 16 vCPUs (Intel Xeon)."]}}